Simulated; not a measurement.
{"subject": "Diffusion of Cl along the coincidence interface of Cu(111) with two sheets of graphene", "series": ["Solutes and the host's own atoms diffusing along the coincidence interface of Cu(111) with two sheets of graphene, in which the moving element changes", "Diffusion of Cl along interfaces of Cu (fcc), in which the liner or cap changes"], "method": "Plane-wave PAW r²SCAN+rVV10, at a cutoff of 450 eV, with no spin–orbit coupling, zero-point energy, tunnelling or entropy. The periodic cell has 136 sites and one defect, 8.7 Å from its images. Its size is fixed, as are the atoms at its second interface, 15.5 Å away through the Cu and 6.6 Å on the other side. The sheets were kept from sliding as a whole. The perfect crystal's cell has 108 sites, and meshes that are about as dense. A learned potential proposed the defect's forms and the hops between them, some of several atoms at once, from 4.5 Å into the Cu, where heights are negative, to 1.0 Å beyond the interface. The guest wasn't tried on the sites of the C or inside that, where it may lie lower. An optimiser of ours then relaxed on r²SCAN+rVV10's forces the forms that might be lowest, and the forms and saddles of the lowest routes, aiming at 0.03 eV/Å, on 6 k-points and with a Gaussian smearing of 0.25 eV. Those runs had no spin. It passed by those of the host's hops that the potential, corrected by the case's DFT results, put about 0.3 eV or more under their route's top. Hops in which atoms pass from site to site in a ring round the cell were left out. Each relaxed hop was traced from end to end, in steps that move no atom by more than about 1 Å, so a short one may have no points but its ends and its top. No frequencies were calculated. Each energy is a single point on 36 k-points, with a search for lower electronic states, extrapolated from a smearing of 0.15 eV. There the program solves a few k-points and interpolates to the rest, and the search's trials take a coarser mesh. The other methods are such single points on r²SCAN+rVV10's deciding structures, on 36 k-points, scaled to their own volume of Cu: rev-vdW-DF2 (390 eV, lengths × 1.0138) and RPBE+D4 (390 eV, lengths × 0.998). Lengths, charges and moments are r²SCAN+rVV10's. A route is a chain of hops that carries Cl on without end, at least partly along the named direction, and its migration barrier is its highest point over that defect's lowest form. A guest and its vacancy or extra atom travel together, within about half the cell's width, so routes on which they part are left out. Each activation energy counts from the lowest state in its own cell, so where the interface binds the mover it can have a higher one than the crystal and still carry more. An activation energy adds the cost of forming that defect from the lowest state of Cl in the same cell, with the host's atoms taken from or given to the perfect crystal.", "known_errors": "In random cases without a gap, a second search, twice as hard and on another potential, changed the easiest direction's value by 0.03 eV on average (2% of the mean value), and by over 0.1 eV in 4 of 32, and the other direction's by 0.02 eV on average (1% of the mean value), and by over 0.1 eV in 3 of 32. In tests, mostly of metals' grain boundaries, a new search in a cell of about twice the area changed the easiest direction's value by 0.15 eV on average (8% of the mean value), and by over 0.1 eV in 7 of 12, and the other direction's by 0.13 eV on average (6% of the mean value), and by over 0.1 eV in 3 of 11. One ordered boundary or interface at 0 K isn't a real one, which is more disordered and has many routes.", "lab_check": "This sort missed its lab check, of activation energies along wires' interfaces. Differences between liners or caps were off by 0.39 eV, or 128% of their measured size. Real liners and caps are often amorphous, and ours are crystals.", "clean_interface": {"method": "r²SCAN+rVV10", "surface_cells_of_wire_and_partner": [12, 13], "angle_between_their_shortest_lattice_vectors_deg": 16.1, "wire_strain_percent": 0, "partner_principal_strains_percent": [-1.5, -1.5], "wire_thickness_A": 15.5, "partner_thickness_A": 6.6, "wire_atoms_in_a_full_layer": 12, "wire_atoms_added_at_the_interface": 0, "wires_outer_layers": [{"atoms": 12, "spacing_from_the_partners_first_layer_A": 3.26}], "pairs_across_the_interface": {"Cu-C": {"shortest_A": 3.28}}, "work_of_separation_J_m2": 0.49, "work_of_parting_one_layer_within_the_wire_J_m2": 3.25, "found_by": "learned potentials' searches over translations and the number of the wire's atoms, with the lowest forms relaxed in r²SCAN+rVV10. The orientation and termination were chosen, and the interface was kept sharp."}, "in_the_perfect_crystal": [{"defect": "Cl on a site", "searched": {"PET-MAD": {"starts": 5, "forms": 1}, "r²SCAN+rVV10": {"forms": 1}}, "forms": [{"form": "A", "Cl": {"neighbours_A": {"Cu": [2.59, 2.59, 2.59, 2.59, 2.6, 2.6, 2.6, 2.6, 2.6, 2.6, 2.6, 2.6]}, "next_atom_beyond_those_A": 3.57, "Voronoi_volume_A3": 12.4, "from_the_nearest_Cu_site_A": 0.01, "Bader_charge_e": -0.6}, "over_the_lowest_form_eV": {"r²SCAN+rVV10": 0.0}}], "lowest_form_over_the_lowest_state_of_Cl_here_eV": {"r²SCAN+rVV10": 0.0, "rev-vdW-DF2": 0.0, "RPBE+D4": 0.0}}, {"defect": "Cl in place of Cu, with one Cu vacancy", "searched": {"PET-MAD": {"starts": 20, "forms": 5, "paths": 19}, "r²SCAN+rVV10": {"forms": 2, "paths": 1, "further_tops_looked_at": 3}}, "forms": [{"form": "A", "Cl": {"neighbours_A": {"Cu": [2.32, 2.32, 2.33, 2.33]}, "next_atom_beyond_those_A": 2.76, "Voronoi_volume_A3": 14.8, "from_the_nearest_Cu_site_A": 1.08, "Bader_charge_e": -0.59}, "emptiest_Cu_site_before_it_was_emptied": {"neighbours_A": {"Cu": [2.52, 2.52, 2.52, 2.52, 2.52, 2.52, 2.52, 2.52, 2.52, 2.52, 2.52, 2.52]}, "next_atom_beyond_those_A": 3.56, "Voronoi_volume_A3": 11.3}, "nearest_atom_to_that_site_now_A": 1.44, "Cl_to_that_A": 1.44, "over_the_lowest_form_eV": {"r²SCAN+rVV10": 0.0}}, {"form": "B", "Cl": {"neighbours_A": {"Cu": [2.57, 2.58, 2.58, 2.58, 2.59, 2.59, 2.59, 2.6, 2.6, 2.6, 2.65, 2.65]}, "next_atom_beyond_those_A": 3.56, "Voronoi_volume_A3": 12.4, "from_the_nearest_Cu_site_A": 0.03, "Bader_charge_e": -0.6}, "emptiest_Cu_site_before_it_was_emptied": {"neighbours_A": {"Cu": [2.52, 2.52, 2.52, 2.52, 2.52, 2.52, 2.52, 2.52, 2.52, 2.52, 2.52, 2.52]}, "next_atom_beyond_those_A": 3.56, "Voronoi_volume_A3": 11.3}, "nearest_atom_to_that_site_now_A": 2.41, "Cl_to_that_A": 4.39, "over_the_lowest_form_eV": {"r²SCAN+rVV10": 0.86}}], "lowest_form_over_the_lowest_state_of_Cl_here_eV": {"r²SCAN+rVV10": 0.39, "rev-vdW-DF2": 0.36, "RPBE+D4": 0.91}, "main_hops": [{"hop": 1, "between_forms": ["A", "B"], "atoms_that_move_A": [["Cu", 2.43], ["Cl", 1.11]], "Cl_at_the_top": {"neighbours_A": {"Cu": [2.37, 2.39, 2.41, 2.5, 2.58, 2.68, 2.77, 2.79, 2.82, 2.83, 2.9]}, "next_atom_beyond_those_A": 3.0, "Voronoi_volume_A3": 13.1, "Bader_charge_e": -0.6}, "top_over_its_two_ends_eV": {"r²SCAN+rVV10": [1.18, 0.32]}, "top_over_the_lowest_form_eV": {"r²SCAN+rVV10": 1.18}}], "lowest_route_in_any_direction": {"hops_in_a_repeat": 7, "repeat_A": 2.52, "highest_hop": 1, "migration_barrier_eV": {"r²SCAN+rVV10": 1.18, "rev-vdW-DF2": 1.03, "RPBE+D4": 1.14}}}, {"defect": "Cl as an interstitial, or on a site beside an interstitial Cu atom", "not_calculated": "The learned potential put this defect's forms, and any routes that it found, over 1 eV above another's."}], "at_the_interface": [{"defect": "Cl on a site", "searched": {"PET-MAD": {"starts": 24, "forms": 8}, "r²SCAN+rVV10": {"forms": 4}}, "forms": [{"form": "A", "Cl": {"height_A": -0.95, "neighbours_A": {"Cu": [2.32, 2.45, 2.51]}, "next_atom_beyond_those_A": 2.85, "Voronoi_volume_A3": 16.7, "from_the_nearest_Cu_site_A": 0.79, "Bader_charge_e": -0.59}, "over_the_lowest_form_eV": {"r²SCAN+rVV10": 0.0}}, {"form": "B", "Cl": {"height_A": -0.96, "neighbours_A": {"Cu": [2.35, 2.41, 2.6, 2.74, 2.95], "C": [2.86, 2.94]}, "next_atom_beyond_those_A": 3.0, "Voronoi_volume_A3": 16.9, "from_the_nearest_Cu_site_A": 0.76, "Bader_charge_e": -0.6}, "over_the_lowest_form_eV": {"r²SCAN+rVV10": 0.01}}], "lowest_form_over_the_lowest_state_of_Cl_here_eV": {"r²SCAN+rVV10": 0.0, "rev-vdW-DF2": 0.0, "RPBE+D4": 0.0}}, {"defect": "Cl in place of Cu, with one Cu vacancy", "searched": {"PET-MAD": {"starts": 216, "forms": 171, "paths": 302}, "r²SCAN+rVV10": {"forms": 23, "paths": 8, "further_tops_looked_at": 47}}, "forms": [{"form": "A", "Cl": {"height_A": -1.11, "neighbours_A": {"Cu": [2.3, 2.3, 2.61]}, "next_atom_beyond_those_A": 2.97, "Voronoi_volume_A3": 19.8, "from_the_nearest_Cu_site_A": 1.35, "Bader_charge_e": -0.6}, "emptiest_Cu_site_before_it_was_emptied": {"height_A": -1.63, "neighbours_A": {"Cu": [2.5, 2.5, 2.5, 2.52, 2.52, 2.52, 2.52, 2.52, 2.52]}, "next_atom_beyond_those_A": 3.43, "Voronoi_volume_A3": 14.2}, "nearest_atom_to_that_site_now_A": 1.38, "Cl_to_that_A": 1.38, "over_the_lowest_form_eV": {"r²SCAN+rVV10": 0.0}}, {"form": "B", "Cl": {"height_A": -1.12, "neighbours_A": {"Cu": [2.29, 2.3]}, "next_atom_beyond_those_A": 2.6, "Voronoi_volume_A3": 19.8, "from_the_nearest_Cu_site_A": 1.31, "Bader_charge_e": -0.6}, "emptiest_Cu_site_before_it_was_emptied": {"height_A": -1.63, "neighbours_A": {"Cu": [2.5, 2.5, 2.5, 2.52, 2.52, 2.52, 2.52, 2.52, 2.52]}, "next_atom_beyond_those_A": 3.28, "Voronoi_volume_A3": 14.2}, "nearest_atom_to_that_site_now_A": 1.4, "Cl_to_that_A": 1.4, "over_the_lowest_form_eV": {"r²SCAN+rVV10": 0.01}}, {"form": "C", "Cl": {"height_A": -1.11, "neighbours_A": {"Cu": [2.29, 2.3, 2.61]}, "next_atom_beyond_those_A": 3.0, "Voronoi_volume_A3": 19.7, "from_the_nearest_Cu_site_A": 1.36, "Bader_charge_e": -0.6}, "emptiest_Cu_site_before_it_was_emptied": {"height_A": -1.63, "neighbours_A": {"Cu": [2.5, 2.5, 2.5, 2.51, 2.52, 2.52, 2.52, 2.52, 2.52]}, "next_atom_beyond_those_A": 3.35, "Voronoi_volume_A3": 14.2}, "nearest_atom_to_that_site_now_A": 1.36, "Cl_to_that_A": 1.36, "over_the_lowest_form_eV": {"r²SCAN+rVV10": 0.02}}], "lowest_form_over_the_lowest_state_of_Cl_here_eV": {"r²SCAN+rVV10": 0.35, "rev-vdW-DF2": 0.3, "RPBE+D4": 0.54}, "main_hops": [{"hop": 1, "between_forms": ["one that isn't listed", "one that isn't listed"], "atoms_that_move_A": [["Cu", 2.53], ["Cl", 1.3]], "Cl_at_the_top": {"height_A": -0.88, "neighbours_A": {"Cu": [2.26, 2.39, 2.4]}, "next_atom_beyond_those_A": 2.67, "Voronoi_volume_A3": 16.2, "Bader_charge_e": -0.61}, "top_over_the_lowest_form_eV": {"r²SCAN+rVV10": 0.78}}, {"hop": 2, "between_forms": ["one that isn't listed", "one that isn't listed"], "atoms_that_move_A": [["Cu", 2.53], ["Cl", 1.35]], "Cl_at_the_top": {"height_A": -0.88, "neighbours_A": {"Cu": [2.26, 2.38, 2.39]}, "next_atom_beyond_those_A": 2.68, "Voronoi_volume_A3": 16.3, "Bader_charge_e": -0.61}, "top_over_the_lowest_form_eV": {"r²SCAN+rVV10": 0.78}}, {"hop": 3, "between_forms": ["one that isn't listed", "one that isn't listed"], "atoms_that_move_A": [["Cu", 2.52], ["Cl", 1.35]], "Cl_at_the_top": {"height_A": -0.87, "neighbours_A": {"Cu": [2.26, 2.37, 2.39]}, "next_atom_beyond_those_A": 2.71, "Voronoi_volume_A3": 16.3, "Bader_charge_e": -0.61}, "top_over_the_lowest_form_eV": {"r²SCAN+rVV10": 0.79}}, {"hop": 4, "between_forms": ["B", "C"], "atoms_that_move_A": [["Cu", 2.53], ["Cl", 1.36]], "Cl_at_the_top": {"height_A": -0.88, "neighbours_A": {"Cu": [2.26, 2.37, 2.4]}, "next_atom_beyond_those_A": 2.71, "Voronoi_volume_A3": 16.3, "Bader_charge_e": -0.61}, "top_over_its_two_ends_eV": {"r²SCAN+rVV10": [0.78, 0.77]}, "top_over_the_lowest_form_eV": {"r²SCAN+rVV10": 0.79}}], "lowest_route_along_[-101]": {"hops_in_a_repeat": 8, "repeat_A": {"[-101]": 7.55, "[1-21]": 4.36}, "highest_hop": 4, "migration_barrier_eV": {"r²SCAN+rVV10": 0.79, "rev-vdW-DF2": 0.71, "RPBE+D4": 0.73}}, "lowest_route_along_[1-21]": {"hops_in_a_repeat": 8, "repeat_A": {"[-101]": 7.55, "[1-21]": 4.36}, "highest_hop": 4, "migration_barrier_eV": {"r²SCAN+rVV10": 0.79, "rev-vdW-DF2": 0.71, "RPBE+D4": 0.73}}}, {"defect": "Cl as an interstitial, or on a site beside an interstitial Cu atom", "searched": {"PET-MAD": {"starts": 144, "forms": 74, "paths": 1268}, "r²SCAN+rVV10": {"forms": 8, "paths": 4, "further_tops_looked_at": 13}}, "forms": [{"form": "A", "Cl": {"height_A": -0.45, "neighbours_A": {"Cu": [2.17, 2.18, 2.18]}, "next_atom_beyond_those_A": 2.8, "Voronoi_volume_A3": 15.5, "from_the_nearest_Cu_site_A": 1.86, "Bader_charge_e": -0.55}, "over_the_lowest_form_eV": {"r²SCAN+rVV10": 0.0}}, {"form": "B", "Cl": {"height_A": -0.45, "neighbours_A": {"Cu": [2.17, 2.18, 2.18]}, "next_atom_beyond_those_A": 2.63, "Voronoi_volume_A3": 15.6, "from_the_nearest_Cu_site_A": 1.84, "Bader_charge_e": -0.55}, "over_the_lowest_form_eV": {"r²SCAN+rVV10": 0.01}}, {"form": "C", "Cl": {"height_A": -0.45, "neighbours_A": {"Cu": [2.18, 2.18, 2.18]}, "next_atom_beyond_those_A": 2.56, "Voronoi_volume_A3": 15.7, "from_the_nearest_Cu_site_A": 1.87, "Bader_charge_e": -0.55}, "over_the_lowest_form_eV": {"r²SCAN+rVV10": 0.01}}, {"form": "D", "Cl": {"height_A": -0.45, "neighbours_A": {"Cu": [2.18, 2.18, 2.18]}, "next_atom_beyond_those_A": 2.56, "Voronoi_volume_A3": 15.7, "from_the_nearest_Cu_site_A": 1.86, "Bader_charge_e": -0.55}, "over_the_lowest_form_eV": {"r²SCAN+rVV10": 0.04}}, {"form": "E", "Cl": {"height_A": -0.42, "neighbours_A": {"Cu": [2.17, 2.18, 2.18]}, "next_atom_beyond_those_A": 2.57, "Voronoi_volume_A3": 15.7, "from_the_nearest_Cu_site_A": 1.87, "Bader_charge_e": -0.55}, "over_the_lowest_form_eV": {"r²SCAN+rVV10": 0.13}}], "lowest_form_over_the_lowest_state_of_Cl_here_eV": {"r²SCAN+rVV10": 0.42, "rev-vdW-DF2": 0.34, "RPBE+D4": 0.54}, "main_hops": [{"hop": 1, "between_forms": ["one that isn't listed", "one that isn't listed"], "atoms_that_move_A": [["Cl", 1.42]], "Cl_at_the_top": {"height_A": -0.44, "neighbours_A": {"Cu": [2.13, 2.14]}, "next_atom_beyond_those_A": 2.47, "Voronoi_volume_A3": 15.7, "Bader_charge_e": -0.55}, "top_over_the_lowest_form_eV": {"r²SCAN+rVV10": 0.21}}, {"hop": 2, "between_forms": ["D", "one that isn't listed"], "atoms_that_move_A": [["Cl", 1.45]], "Cl_at_the_top": {"height_A": -0.44, "neighbours_A": {"Cu": [2.13, 2.14]}, "next_atom_beyond_those_A": 2.48, "Voronoi_volume_A3": 15.7, "Bader_charge_e": -0.55}, "top_over_the_lowest_form_eV": {"r²SCAN+rVV10": 0.21}}, {"hop": 3, "between_forms": ["C", "E"], "atoms_that_move_A": [["Cl", 1.45]], "Cl_at_the_top": {"height_A": -0.44, "neighbours_A": {"Cu": [2.13, 2.14]}, "next_atom_beyond_those_A": 2.47, "Voronoi_volume_A3": 15.7, "Bader_charge_e": -0.56}, "top_over_its_two_ends_eV": {"r²SCAN+rVV10": [0.2, 0.09]}, "top_over_the_lowest_form_eV": {"r²SCAN+rVV10": 0.22}}, {"hop": 4, "between_forms": ["one that isn't listed", "E"], "atoms_that_move_A": [["Cl", 1.42]], "Cl_at_the_top": {"height_A": -0.44, "neighbours_A": {"Cu": [2.13, 2.14]}, "next_atom_beyond_those_A": 2.46, "Voronoi_volume_A3": 15.7, "Bader_charge_e": -0.56}, "top_over_the_lowest_form_eV": {"r²SCAN+rVV10": 0.22}}], "lowest_route_along_[-101]": {"hops_in_a_repeat": 8, "repeat_A": {"[-101]": 7.55, "[1-21]": 4.36}, "highest_hop": 4, "migration_barrier_eV": {"r²SCAN+rVV10": 0.22, "rev-vdW-DF2": 0.23, "RPBE+D4": 0.2}}, "lowest_route_along_[1-21]": {"hops_in_a_repeat": 8, "repeat_A": {"[-101]": 7.55, "[1-21]": 4.36}, "highest_hop": 4, "migration_barrier_eV": {"r²SCAN+rVV10": 0.22, "rev-vdW-DF2": 0.23, "RPBE+D4": 0.2}}}], "result": {"in the perfect crystal": {"carried_in_r²SCAN+rVV10_by": "Cl in place of Cu, with one Cu vacancy", "activation_energy_eV": {"r²SCAN+rVV10": 1.57, "rev-vdW-DF2": 1.38, "RPBE+D4": 2.05}}, "along [-101]": {"carried_in_r²SCAN+rVV10_by": "Cl as an interstitial, or on a site beside an interstitial Cu atom", "activation_energy_eV": {"r²SCAN+rVV10": 0.64, "rev-vdW-DF2": 0.57, "RPBE+D4": 0.74}}, "along [1-21]": {"carried_in_r²SCAN+rVV10_by": "Cl as an interstitial, or on a site beside an interstitial Cu atom", "activation_energy_eV": {"r²SCAN+rVV10": 0.64, "rev-vdW-DF2": 0.57, "RPBE+D4": 0.74}}, "segregation_energy_eV_negative_if_bound": {"r²SCAN+rVV10": -2.37, "rev-vdW-DF2": -2.07, "RPBE+D4": -2.35}, "easiest_top_over_the_lowest_state_in_the_perfect_crystal_eV": {"r²SCAN+rVV10": -1.73, "rev-vdW-DF2": -1.5, "RPBE+D4": -1.61}, "easiest_direction_less_the_perfect_crystal_eV": {"r²SCAN+rVV10": -0.93, "rev-vdW-DF2": -0.81, "RPBE+D4": -1.31}, "agreement": "The methods agree on the sign. In r²SCAN+rVV10, rev-vdW-DF2 and RPBE+D4 the activation energy is lower along the interface. They span 0.50 eV, or 38% of the largest.", "with_the_segregation_energy_counted": {"about": "That difference plus the segregation energy is the change in the activation energy of the flux of Cl, while it's dilute and in equilibrium with the perfect crystal. A strongly bound one soon fills its sites, and then gains less.", "easiest_direction_less_the_perfect_crystal_eV": {"r²SCAN+rVV10": -3.29, "rev-vdW-DF2": -2.88, "RPBE+D4": -3.66}, "agreement": "The methods agree on the sign. In r²SCAN+rVV10, rev-vdW-DF2 and RPBE+D4 that flux has a lower activation energy along the interface. They span 0.78 eV, or 21% of the largest."}, "log10_rates": {"about": "The common logarithm of (kT/h) exp(−E/kT), per second, with that activation energy as E. The prefactor is assumed, and entropies and correlation are left out, so it may be off by a few powers of ten.", "at_100_C": {"easiest direction": {"r²SCAN+rVV10": 4.2, "rev-vdW-DF2": 5.2, "RPBE+D4": 2.9, "spread": 2.3}, "perfect crystal": {"r²SCAN+rVV10": -8.3, "rev-vdW-DF2": -5.7, "RPBE+D4": -14.8, "spread": 9.1}}, "at_400_C": {"easiest direction": {"r²SCAN+rVV10": 8.4, "rev-vdW-DF2": 8.9, "RPBE+D4": 7.6, "spread": 1.3}, "perfect crystal": {"r²SCAN+rVV10": 1.4, "rev-vdW-DF2": 2.8, "RPBE+D4": -2.2, "spread": 5.0}}}}, "structures": {"of": "Cl as an interstitial, or on a site beside an interstitial Cu atom, at the interface, relaxed in r²SCAN+rVV10", "cell_A": [[7.5521, 4.3602, 0.0], [-7.5521, 4.3602, 0.0], [0.0, 0.0, 22.0995]], "interface_at_z_A": 11.05, "symbols": "C C C C C C C C C C C C C C C C C C C C C C C C C C Cu Cu Cu Cu Cu Cu Cu Cu Cu Cu Cu Cu C C C C C C C C C C C C C C C C C C C C C C C C C C Cu Cu Cu Cu Cu Cu Cu Cu Cu Cu Cu Cu Cu Cu Cu Cu Cu Cu Cu Cu Cu Cu Cu Cu Cu Cu Cu Cu Cu Cu Cu Cu Cu Cu Cu Cu Cu Cu Cu Cu Cu Cu Cu Cu Cu Cu Cu Cu Cu Cu Cu Cu Cu Cu Cu Cu Cu Cu Cu Cu Cu Cu Cu Cu Cu Cu Cu Cu Cu Cu Cu Cu Cl", "lowest_form_A": [[5.22, 5.0, 16.0], [4.83, 3.66, 16.0], [2.9, 5.67, 15.99], [2.51, 4.33, 15.99], [3.48, 3.32, 15.99], [3.09, 1.98, 15.99], [0.57, 6.34, 15.98], [0.19, 5.0, 15.98], [1.15, 3.99, 15.98], [0.77, 2.65, 15.99], [1.73, 1.64, 15.99], [1.35, 0.3, 15.99], [5.8, 2.65, 15.99], [5.41, 1.31, 15.99], [6.38, 0.3, 15.98], [6.0, -1.04, 15.99], [6.96, -2.05, 15.99], [6.58, -3.39, 16.0], [7.54, 4.33, 15.99], [7.16, 2.98, 15.99], [4.06, 0.97, 15.99], [3.67, -0.37, 15.99], [4.64, -1.38, 15.99], [4.25, 6.0, 16.0], [2.32, -0.7, 15.99], [1.93, 6.67, 15.99], [3.96, 5.72, 19.25], [2.7, -0.82, 19.25], [0.18, 7.9, 19.25], [6.48, -3.0, 19.25], [5.22, -0.82, 19.25], [1.45, 1.36, 19.25], [0.19, 3.54, 19.26], [6.48, 1.36, 19.26], [3.96, 1.36, 19.25], [2.7, 3.54, 19.25], [1.44, 5.73, 19.26], [5.22, 3.54, 19.25], [5.21, 5.01, 12.77], [3.85, 4.67, 12.8], [2.88, 5.68, 12.87], [1.54, 5.34, 13.03], [3.47, 3.33, 12.81], [2.11, 3.0, 12.87], [0.56, 6.35, 13.03], [6.75, 1.66, 13.02], [1.15, 4.0, 13.03], [7.34, -0.7, 13.03], [1.72, 1.66, 12.8], [0.37, 1.32, 12.8], [5.79, 2.66, 12.87], [4.43, 2.32, 12.8], [6.37, 0.31, 13.02], [5.02, -0.02, 12.86], [6.95, -2.03, 12.87], [5.6, -2.37, 12.8], [7.53, 4.34, 12.8], [6.18, 4.0, 12.8], [4.05, 0.98, 12.79], [2.69, 0.65, 12.76], [4.63, -1.36, 12.81], [3.27, -1.7, 12.8], [2.3, -0.7, 12.8], [0.95, 7.69, 12.86], [5.22, 5.0, 21.26], [3.96, -1.54, 21.26], [1.44, 7.18, 21.26], [0.18, 0.64, 21.26], [6.48, -1.54, 21.26], [2.7, 0.64, 21.26], [1.44, 2.82, 21.26], [0.18, 5.0, 21.26], [5.22, 0.64, 21.26], [3.96, 2.82, 21.26], [2.7, 5.0, 21.26], [6.48, 2.82, 21.26], [6.48, 4.27, 1.18], [5.23, -2.27, 1.18], [2.71, 6.45, 1.18], [1.45, -0.09, 1.18], [0.19, 2.09, 1.18], [3.97, -0.08, 1.18], [2.7, 2.09, 1.18], [1.45, 4.27, 1.17], [6.48, -0.09, 1.17], [5.22, 2.09, 1.18], [3.96, 4.28, 1.18], [0.19, 6.45, 1.17], [0.19, 7.9, 3.2], [6.48, -3.0, 3.21], [3.97, 5.73, 3.21], [2.71, -0.81, 3.21], [1.45, 1.36, 3.21], [5.22, -0.81, 3.2], [3.96, 1.37, 3.21], [2.7, 3.55, 3.2], [0.19, 3.54, 3.19], [6.48, 1.37, 3.19], [5.22, 3.55, 3.21], [1.45, 5.73, 3.19], [1.45, 7.18, 5.22], [0.19, 0.62, 5.24], [5.22, 5.0, 5.26], [3.98, -1.53, 5.25], [2.7, 0.64, 5.27], [6.49, -1.55, 5.22], [5.22, 0.64, 5.22], [3.94, 2.83, 5.24], [1.44, 2.81, 5.22], [0.19, 5.0, 5.2], [6.47, 2.82, 5.22], [2.71, 5.0, 5.22], [2.75, 6.48, 7.24], [1.46, -0.12, 7.28], [6.47, 4.24, 7.28], [5.26, -2.26, 7.28], [3.99, -0.06, 7.28], [0.19, 2.04, 7.24], [6.49, -0.09, 7.22], [5.18, 2.12, 7.24], [2.67, 2.1, 7.28], [1.44, 4.27, 7.22], [0.19, 6.45, 7.22], [3.94, 4.3, 7.28], [4.02, 5.74, 9.32], [2.75, -0.78, 9.32], [0.19, 7.92, 9.28], [6.47, -3.05, 9.32], [5.21, -0.82, 9.29], [1.46, 1.31, 9.32], [0.19, 3.36, 9.17], [6.32, 1.46, 9.16], [3.92, 1.38, 9.32], [2.72, 3.54, 9.28], [1.61, 5.82, 9.17], [5.18, 3.58, 9.32], [0.19, 5.0, 10.6]], "top_of_the_easiest_route_A": [[5.22, 5.0, 16.0], [4.83, 3.66, 16.0], [2.9, 5.67, 15.99], [2.51, 4.33, 15.99], [3.48, 3.32, 15.99], [3.09, 1.98, 15.99], [0.57, 6.34, 15.98], [0.19, 5.0, 15.98], [1.15, 3.99, 15.98], [0.77, 2.65, 15.99], [1.73, 1.64, 15.99], [1.35, 0.3, 15.99], [5.8, 2.65, 15.99], [5.41, 1.31, 15.99], [6.38, 0.3, 15.98], [6.0, -1.04, 15.99], [6.96, -2.05, 15.99], [6.58, -3.39, 16.0], [7.54, 4.33, 15.99], [7.16, 2.98, 15.99], [4.06, 0.97, 15.99], [3.67, -0.37, 15.99], [4.64, -1.38, 15.99], [4.25, 6.0, 16.0], [2.32, -0.7, 15.99], [1.93, 6.67, 15.99], [3.96, 5.72, 19.25], [2.7, -0.82, 19.25], [0.18, 7.9, 19.25], [6.48, -3.0, 19.25], [5.22, -0.82, 19.25], [1.45, 1.36, 19.25], [0.19, 3.54, 19.26], [6.48, 1.36, 19.26], [3.96, 1.36, 19.25], [2.7, 3.54, 19.25], [1.44, 5.73, 19.26], [5.22, 3.54, 19.25], [5.23, 5.0, 12.98], [3.87, 4.67, 13.1], [2.91, 5.66, 12.93], [1.55, 5.33, 12.84], [3.48, 3.32, 13.14], [2.13, 2.98, 12.97], [0.58, 6.34, 12.77], [6.78, 1.64, 12.8], [1.17, 3.99, 12.86], [7.36, -0.71, 12.76], [1.75, 1.64, 12.85], [0.39, 1.31, 12.78], [5.81, 2.65, 12.94], [4.46, 2.31, 13.05], [6.39, 0.3, 12.78], [5.04, -0.03, 12.79], [6.97, -2.05, 12.78], [5.62, -2.39, 12.84], [7.55, 4.32, 12.79], [6.2, 3.99, 12.92], [4.07, 0.97, 12.89], [2.71, 0.64, 12.83], [4.65, -1.38, 12.8], [3.29, -1.72, 12.82], [2.33, -0.71, 12.76], [0.97, 7.68, 12.76], [5.22, 5.0, 21.25], [3.96, -1.54, 21.26], [1.45, 7.18, 21.26], [0.19, 0.64, 21.26], [6.48, -1.54, 21.26], [2.71, 0.64, 21.26], [1.45, 2.82, 21.26], [0.19, 5.0, 21.26], [5.22, 0.64, 21.26], [3.96, 2.82, 21.25], [2.7, 5.0, 21.26], [6.48, 2.82, 21.26], [6.49, 4.28, 1.18], [5.23, -2.27, 1.18], [2.71, 6.45, 1.18], [1.46, -0.09, 1.18], [0.2, 2.1, 1.18], [3.97, -0.09, 1.18], [2.71, 2.1, 1.17], [1.45, 4.28, 1.18], [6.48, -0.09, 1.18], [5.23, 2.1, 1.17], [3.97, 4.28, 1.17], [0.19, 6.46, 1.18], [0.2, 7.91, 3.21], [6.5, -2.99, 3.21], [3.97, 5.73, 3.21], [2.71, -0.82, 3.22], [1.46, 1.37, 3.2], [5.23, -0.82, 3.21], [3.97, 1.36, 3.19], [2.71, 3.55, 3.19], [0.19, 3.55, 3.21], [6.48, 1.37, 3.2], [5.23, 3.55, 3.19], [1.44, 5.73, 3.21], [1.45, 7.18, 5.27], [0.23, 0.66, 5.22], [5.24, 5.01, 5.22], [3.97, -1.55, 5.27], [2.72, 0.63, 5.22], [6.49, -1.54, 5.26], [5.22, 0.63, 5.22], [3.97, 2.82, 5.2], [1.46, 2.83, 5.21], [0.17, 5.01, 5.23], [6.49, 2.83, 5.21], [2.7, 5.01, 5.22], [2.72, 6.44, 7.3], [1.5, -0.08, 7.27], [6.56, 4.32, 7.19], [5.24, -2.28, 7.3], [3.98, -0.09, 7.29], [0.24, 2.12, 7.28], [6.46, -0.09, 7.27], [5.23, 2.08, 7.2], [2.73, 2.08, 7.21], [1.4, 4.31, 7.21], [0.17, 6.48, 7.28], [3.98, 4.27, 7.21], [3.98, 5.72, 9.3], [2.75, -0.82, 9.34], [0.3, 7.91, 9.32], [6.54, -2.97, 9.3], [5.22, -0.82, 9.34], [1.46, 1.33, 9.3], [0.12, 3.55, 9.32], [6.51, 1.33, 9.3], [3.98, 1.35, 9.27], [2.48, 3.55, 9.11], [1.42, 5.75, 9.3], [5.49, 3.54, 9.08], [4.01, 3.64, 10.61]]}, "run_times": ["r²SCAN+rVV10 stresses of the perfect crystal, for its lattice, in the DFT code (1 atoms): 5 s on 16 vCPUs (AMD EPYC).", "search for forms and paths on the learned potential PET-MAD, 24 runs (107 to 137 atoms): 2 to 2,461 s each on 8 vCPUs (AMD EPYC, Intel Xeon).", "search for forms and paths on the learned potential PET-MAD, 2 runs (135 to 137 atoms): 1,681 to 4,765 s each on 16 vCPUs (Intel Xeon).", "force constants on the learned potential PET-MAD, from which DFT's optimiser starts, 14 runs (135 to 137 atoms): 58 to 256 s each on 8 vCPUs (AMD EPYC, Intel Xeon).", "r²SCAN+rVV10 relaxations of forms, paths and saddles in the DFT code, 23 runs (135 to 137 atoms): 8 to 241 s each on one H100.", "r²SCAN+rVV10 single point, with a search for lower electronic states, in the DFT code, 22 runs (107 to 137 atoms): 33 to 59 s each on one H100.", "rev-vdW-DF2 stresses of the perfect crystal, for its lattice, in the DFT code (1 atoms): 6 s on 16 vCPUs (AMD EPYC).", "rev-vdW-DF2 single point, with a search for lower electronic states, in the DFT code, 10 runs (135 to 137 atoms): 22 to 29 s each on one H100.", "RPBE+D4 stresses of the perfect crystal, for its lattice, in the DFT code (1 atoms): 6 s on 16 vCPUs (AMD EPYC).", "RPBE+D4 single point, with a search for lower electronic states, in the DFT code, 10 runs (135 to 137 atoms): 20 to 25 s each on one H100.", "r²SCAN+rVV10 single point, with a search for lower electronic states, in the DFT code, 2 runs (108 to 136 atoms): 32 to 34 s each on one H200.", "rev-vdW-DF2 single point, with a search for lower electronic states, in the DFT code (136 atoms): 27 s on one H200.", "RPBE+D4 single point, with a search for lower electronic states, in the DFT code (136 atoms): 23 s on one H200.", "r²SCAN+rVV10 relaxations of forms, paths and saddles in the DFT code, 5 runs (107 to 108 atoms): 152 to 454 s each on 8 vCPUs (AMD EPYC 9755, Intel Xeon 6975P-C).", "rev-vdW-DF2 single point, with a search for lower electronic states, in the DFT code, 4 runs (107 to 108 atoms): 473 to 746 s each on 8 vCPUs (AMD EPYC, AMD EPYC 9755).", "RPBE+D4 single point, with a search for lower electronic states, in the DFT code, 4 runs (107 to 108 atoms): 356 to 677 s each on 8 vCPUs (AMD EPYC, AMD EPYC 9755)."]}